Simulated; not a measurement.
{"series": "Diffusion of Co along interfaces of Rh (fcc)", "what_changes": "the liner or cap", "about": "These values are gathered from the members' own records, and the series may have further members that aren't given here. A pair of members is compared in the methods that have both. The methods disagree on it if two put it in opposite orders, each by more than any stated margin, and it's otherwise too close to tell if one is within that margin. Signs are counted likewise. A percentage is null where the mean size is within the margin. Agreement between methods doesn't show that they're right.", "quantities": [{"quantity": "activation energy in the easiest direction, in eV", "methods_and_checks": ["r²SCAN forms and saddles in the DFT code, from a learned potential's search, with the other methods as single points on those structures, scaled to their own lattices. They're at 0 K, with one defect in a small periodic cell. Each activation energy counts from the lowest state in its own cell, so an interface that binds the mover can have a higher one than the crystal and still carry more. H, B, C, N and O were made to travel only as interstitials. Guests weren't tried inside the liner or cap. This sort missed its lab check, of activation energies along wires' interfaces. Differences between liners or caps were off by 0.39 eV, or 128% of their measured size. Real liners and caps are often amorphous, and ours are crystals."], "members": [{"member": "coincidence interface of Rh(111) with Al-terminated α-Al2O3(0001)", "r²SCAN": 2.52, "PBEsol": 2.76, "RPBE": 2.38}, {"member": "coincidence interface of Rh(111) with N-terminated TiN(111)", "r²SCAN": 1.98, "PBEsol": 2.53, "RPBE": 1.71}, {"member": "coincidence interface of Rh(111) with Si-terminated 3C-SiC(111)", "r²SCAN": 2.94, "PBEsol": 3.3, "RPBE": 2.76}, {"member": "coincidence interface of Rh(111) with Ta-terminated WC-type TaN(0001)", "r²SCAN": 2.87, "PBEsol": 3.14, "RPBE": 2.67}, {"member": "coincidence interface of Rh(111) with Ti-terminated TiN(111)", "r²SCAN": 3.13, "PBEsol": 3.52, "RPBE": 2.94}, {"member": "coincidence interface of Rh(111) with β-Si3N4(0001)", "r²SCAN": 2.58, "PBEsol": 2.67, "RPBE": 2.32}], "agreement": {"margin": 0.05, "PBEsol against r²SCAN": {"on_each_member's_sign": {"agree": 6, "disagree": 0}, "on_each_pair's_order": {"agree": 14, "disagree": 1}, "mean_difference": 0.317, "mean_absolute_difference_as_percent_of_the_mean_size": 11.9, "mean_absolute_difference_in_changes_between_members_as_percent_of_their_mean_size": 38.9}, "RPBE against r²SCAN": {"on_each_member's_sign": {"agree": 6, "disagree": 0}, "on_each_pair's_order": {"agree": 14, "disagree": 1}, "mean_difference": -0.207, "mean_absolute_difference_as_percent_of_the_mean_size": 7.7, "mean_absolute_difference_in_changes_between_members_as_percent_of_their_mean_size": 12.3}}}, {"quantity": "segregation energy of the lowest state, in eV (negative where it's bound)", "methods_and_checks": ["r²SCAN forms and saddles in the DFT code, from a learned potential's search, with the other methods as single points on those structures, scaled to their own lattices. They're at 0 K, with one defect in a small periodic cell. Each activation energy counts from the lowest state in its own cell, so an interface that binds the mover can have a higher one than the crystal and still carry more. H, B, C, N and O were made to travel only as interstitials. Guests weren't tried inside the liner or cap. This sort missed its lab check, of activation energies along wires' interfaces. Differences between liners or caps were off by 0.39 eV, or 128% of their measured size. Real liners and caps are often amorphous, and ours are crystals."], "members": [{"member": "coincidence interface of Rh(111) with Al-terminated α-Al2O3(0001)", "r²SCAN": -0.27, "PBEsol": -0.18, "RPBE": -0.21}, {"member": "coincidence interface of Rh(111) with N-terminated TiN(111)", "r²SCAN": -0.42, "PBEsol": -0.32, "RPBE": -0.3}, {"member": "coincidence interface of Rh(111) with Si-terminated 3C-SiC(111)", "r²SCAN": -0.07, "PBEsol": -0.08, "RPBE": -0.06}, {"member": "coincidence interface of Rh(111) with Ta-terminated WC-type TaN(0001)", "r²SCAN": -0.03, "PBEsol": -0.11, "RPBE": -0.04}, {"member": "coincidence interface of Rh(111) with Ti-terminated TiN(111)", "r²SCAN": -0.02, "PBEsol": -0.07, "RPBE": -0.04}, {"member": "coincidence interface of Rh(111) with β-Si3N4(0001)", "r²SCAN": -0.33, "PBEsol": -0.27, "RPBE": -0.23}], "agreement": {"margin": 0.05, "PBEsol against r²SCAN": {"on_each_member's_sign": {"agree": 4, "disagree": 0, "too_close_to_tell": 2}, "on_each_pair's_order": {"agree": 11, "disagree": 0, "too_close_to_tell": 4}, "mean_difference": 0.0183, "mean_absolute_difference_as_percent_of_the_mean_size": 34.2, "mean_absolute_difference_in_changes_between_members_as_percent_of_their_mean_size": 44.8}, "RPBE against r²SCAN": {"on_each_member's_sign": {"agree": 4, "disagree": 0, "too_close_to_tell": 2}, "on_each_pair's_order": {"agree": 11, "disagree": 0, "too_close_to_tell": 4}, "mean_difference": 0.0433, "mean_absolute_difference_as_percent_of_the_mean_size": 28.1, "mean_absolute_difference_in_changes_between_members_as_percent_of_their_mean_size": 34.8}}}, {"quantity": "activation energy in the easiest direction less the perfect crystal's, in eV", "methods_and_checks": ["r²SCAN forms and saddles in the DFT code, from a learned potential's search, with the other methods as single points on those structures, scaled to their own lattices. They're at 0 K, with one defect in a small periodic cell. Each activation energy counts from the lowest state in its own cell, so an interface that binds the mover can have a higher one than the crystal and still carry more. H, B, C, N and O were made to travel only as interstitials. Guests weren't tried inside the liner or cap. This sort missed its lab check, of activation energies along wires' interfaces. Differences between liners or caps were off by 0.39 eV, or 128% of their measured size. Real liners and caps are often amorphous, and ours are crystals."], "members": [{"member": "coincidence interface of Rh(111) with Al-terminated α-Al2O3(0001)", "r²SCAN": -0.92, "PBEsol": -1.03, "RPBE": -0.83}, {"member": "coincidence interface of Rh(111) with N-terminated TiN(111)", "r²SCAN": -1.46, "PBEsol": -1.26, "RPBE": -1.51}, {"member": "coincidence interface of Rh(111) with Si-terminated 3C-SiC(111)", "r²SCAN": -0.5, "PBEsol": -0.49, "RPBE": -0.45}, {"member": "coincidence interface of Rh(111) with Ta-terminated WC-type TaN(0001)", "r²SCAN": -0.57, "PBEsol": -0.65, "RPBE": -0.54}, {"member": "coincidence interface of Rh(111) with Ti-terminated TiN(111)", "r²SCAN": -0.31, "PBEsol": -0.27, "RPBE": -0.27}, {"member": "coincidence interface of Rh(111) with β-Si3N4(0001)", "r²SCAN": -0.86, "PBEsol": -1.12, "RPBE": -0.89}], "agreement": {"margin": 0.05, "PBEsol against r²SCAN": {"on_each_member's_sign": {"agree": 6, "disagree": 0}, "on_each_pair's_order": {"agree": 14, "disagree": 1}, "mean_difference": -0.0333, "mean_absolute_difference_as_percent_of_the_mean_size": 15.2, "mean_absolute_difference_in_changes_between_members_as_percent_of_their_mean_size": 38.9}, "RPBE against r²SCAN": {"on_each_member's_sign": {"agree": 6, "disagree": 0}, "on_each_pair's_order": {"agree": 14, "disagree": 1}, "mean_difference": 0.0217, "mean_absolute_difference_as_percent_of_the_mean_size": 6.3, "mean_absolute_difference_in_changes_between_members_as_percent_of_their_mean_size": 13.0}}}, {"quantity": "activation energy of that mover's dilute flux in the easiest direction less the perfect crystal's, in eV (with the segregation energy counted)", "methods_and_checks": ["r²SCAN forms and saddles in the DFT code, from a learned potential's search, with the other methods as single points on those structures, scaled to their own lattices. They're at 0 K, with one defect in a small periodic cell. Each activation energy counts from the lowest state in its own cell, so an interface that binds the mover can have a higher one than the crystal and still carry more. H, B, C, N and O were made to travel only as interstitials. Guests weren't tried inside the liner or cap. This sort missed its lab check, of activation energies along wires' interfaces. Differences between liners or caps were off by 0.39 eV, or 128% of their measured size. Real liners and caps are often amorphous, and ours are crystals."], "members": [{"member": "coincidence interface of Rh(111) with Al-terminated α-Al2O3(0001)", "r²SCAN": -1.19, "PBEsol": -1.21, "RPBE": -1.04}, {"member": "coincidence interface of Rh(111) with N-terminated TiN(111)", "r²SCAN": -1.88, "PBEsol": -1.58, "RPBE": -1.8}, {"member": "coincidence interface of Rh(111) with Si-terminated 3C-SiC(111)", "r²SCAN": -0.57, "PBEsol": -0.56, "RPBE": -0.51}, {"member": "coincidence interface of Rh(111) with Ta-terminated WC-type TaN(0001)", "r²SCAN": -0.6, "PBEsol": -0.76, "RPBE": -0.58}, {"member": "coincidence interface of Rh(111) with Ti-terminated TiN(111)", "r²SCAN": -0.33, "PBEsol": -0.34, "RPBE": -0.31}, {"member": "coincidence interface of Rh(111) with β-Si3N4(0001)", "r²SCAN": -1.2, "PBEsol": -1.39, "RPBE": -1.12}], "agreement": {"margin": 0.05, "PBEsol against r²SCAN": {"on_each_member's_sign": {"agree": 6, "disagree": 0}, "on_each_pair's_order": {"agree": 13, "disagree": 0, "too_close_to_tell": 2}, "mean_difference": -0.0117, "mean_absolute_difference_as_percent_of_the_mean_size": 12.0, "mean_absolute_difference_in_changes_between_members_as_percent_of_their_mean_size": 29.0}, "RPBE against r²SCAN": {"on_each_member's_sign": {"agree": 6, "disagree": 0}, "on_each_pair's_order": {"agree": 13, "disagree": 0, "too_close_to_tell": 2}, "mean_difference": 0.0683, "mean_absolute_difference_as_percent_of_the_mean_size": 7.1, "mean_absolute_difference_in_changes_between_members_as_percent_of_their_mean_size": 8.3}}}]}